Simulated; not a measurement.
{"material": "Fm-3m LaH₂(111) on P-3m1 Pd₃P₂S₈(0001)", "family": "metals on semiconductors and insulators", "design": {"substrate": "Pd3P2S8", "film": "LaH2", "fit": 1}, "method": "One abrupt interface between two stoichiometric slabs in vacuum, at 0 K, with the film strained to the substrate. Indices are on the axes of each space group's standard setting. Each crystal was relaxed beforehand in r²SCAN+rVV10 in VASP. The learned potential PET-MAD ranked its faces and endings, and with D3 chose the arrangement, and but for magnetic metals and some other magnets set the film's thinning and inner displacements and each slab's far face, which DFT holds as they are. r²SCAN+rVV10 in our DFT code (PAW, 480 eV, dipole correction) relaxed up to 6 Å on each side of the interface, and the same atoms of each slab alone, for up to three pairs of endings. The values are those of the pair with the highest work of separation less the cost of its two cuts, which is the potential's less what the bare slabs gain in DFT. Band edges are those of the unstrained bulk crystals in HSE06, plus any spin–orbit shift from r²SCAN in VASP, lined up by the atoms' potentials in each slab's middle, and followed to the interface along any field there.", "check_against_measurements": {"summary": "The barriers were compared with published measurements on 249 pairs, whatever face was measured and with a pair's two barriers related by its measured gap, and were 0.45 eV off for electrons and 0.53 for holes (root mean square), with the largest misses on wide gaps. Their differences between two substrates under one metal beat predicting none, though for electrons only narrowly without the gaps of over 5 eV, but those between two metals on one substrate didn't: they were 0.44 eV off against 0.38, though 70% of those measured at 0.2 eV or more had the right sign. The works were compared with those of 62 pairs, mostly from liquid drops on ceramics or glass and then raised by 28% (the median by which the solid metals' calculated surface energies exceed their liquids' measured surface tensions), and were 0.76 J/m² too high on average, most of all on nitrides, SiC and diamond, and their differences were worse than predicting none (1.04 against 0.54 J/m²). The dipole is unchecked. Where two metals' barriers were calculated to differ by 0.65 eV or more, the measured difference was typically a third of that, so a ranking of metals is the calculation's, and may not hold in real contacts. The 25 electron barriers that were calculated at 0.6 eV or less, with 1.5 eV or more for holes, were 0.5 eV too low on average. About a fifth of the library was added after this comparison: most of its magnets, ordered alloys and semimetals, every crystal of over 24 atoms, and those with Pr, Nd or a noble gas. Eleven electron barriers with those metals, seven of them Cr's, were then 0.77 eV off, or 0.43 without Cr on BN, which was 2.2 eV too low. Three more were stopped unfinished.", "properties": {"electron barrier": {"bar": "missed, with an error in a change of substrate of 0.63 eV, against a bar of 0.40 and 1.31 for predicting no change", "least_change_taken_as_resolved": "0.65 eV"}, "hole barrier": {"bar": "missed, with an error in a change of substrate of 0.80 eV, against a bar of 0.40 and 1.71 for predicting no change", "least_change_taken_as_resolved": "0.8 eV"}}, "failed": {"a barrier's change between two metals on one substrate": "an error of 0.44 eV, against a bar of 0.40 and 0.38 for predicting no change", "work of separation": "an error in a change of 1.04 J/m², against a bar of 0.45 and 0.54 for predicting no change"}}, "known_limit": "Against measurements of liquid metals on crystals with a gap, this method's works of separation did worse than predicting no change. They are those of ideal, clean faces, and can be many times the measured ones, above all on diamond, SiC and nitrides.", "warnings": ["Nothing tests how far the two crystals would react in time, or whether this interface could be grown. Other faces, endings or oxygen contents can give very different values."], "caution": "Some of these results are doubtful; see the notes after them.", "substrate": {"formula": "Pd3P2S8", "space_group": "P-3m1", "lattice_lengths_A": [6.863, 6.863, 7.261], "face": "(0001)", "cells_in_the_ending": 1, "outer_planes_before_relaxing": "S, P at 1.9 Å, S₃ at 3.0 Å", "on_the_relaxed_bare_face": "each element's outermost atom lies at a depth of 0.0 Å for S, 1.9 Å for P and 4.3 Å for Pd", "hse06_gap_eV": 2.52, "r2scan_rvv10_gap_without_spin_orbit_coupling_eV": 1.69, "spin_orbit_coupling_included": true, "bare_ionisation_energy_eV": 7.01, "bare_electron_affinity_eV": 4.49}, "film": {"formula": "LaH2", "space_group": "Fm-3m", "lattice_lengths_A": [5.651, 5.651, 5.651], "face": "(111)", "cells_in_the_ending": 1, "outer_planes_before_relaxing": "H, La at 0.8 Å, H at 1.6 Å", "on_the_relaxed_bare_face": "each element's outermost atom lies at a depth of 0.0 Å for H and 0.9 Å for La", "note": "The lattice lengths are the unstrained crystal's, and the bare levels the strained film's.", "bare_work_function_eV": 2.62}, "fit": "3 cells of LaH₂(111) on 1 of Pd₃P₂S₈(0001), with [11-2] along [11-20], in 40.8 Å² and 75 atoms; the film is strained by −0.8% and −0.8% in the plane and +0.5% along its normal", "values": {"electron_barrier_eV": 0.53, "hole_barrier_eV": 1.99, "work_of_separation_J_per_m2": 0.64, "shortest_distance_across_A": 2.81, "interface_dipole_eV": -2.4}, "standard_errors": {}, "definitions": {"electron_barrier_eV": "The substrate's conduction edge less the Fermi level.", "hole_barrier_eV": "The Fermi level less the substrate's valence edge.", "work_of_separation_J_per_m2": "The energy to part the interface into two relaxed slabs, with the film still strained.", "shortest_distance_across_A": "The shortest distance between an atom of the substrate and one of the film.", "interface_dipole_eV": "How far joining raises the film's levels against the substrate's, from where a common vacuum level puts them."}, "search": ["the learned potential PET-MAD, with D3's dispersion, relaxed 32 placings, and has a work of separation of 1.07 J/m² for this one", "Pd₃P₂S₈ ends, before relaxing and in one cell of its face, in S, P at 1.9 Å, S₃ at 3.0 Å", "LaH₂ ends, before relaxing and in one cell of its face, in H, La at 0.8 Å, H at 1.6 Å"], "other_endings": [], "bonding": "shortest distance across 2.81 Å (H–S, the film's atom first); contacts within 1.17 times their covalent radii and 0.7 Å of both atoms' shortest: La–S 7.4 per nm² at 2.95 Å", "structure": {"cell_A": [[6.863, 0.0, 0.0], [-3.432, 5.944, 0.0], [0.0, 0.0, 50.4]], "symbols": "S P S S S Pd Pd Pd S S S P S S P S S S Pd Pd Pd S S S P S S P S S S Pd Pd Pd S S S P S H La H H La H H La H H La H H La H H La H H La H H La H H La H H La H H La H H La H", "substrate_atoms": 39, "positions_from_the_learned_potential_A": [[3.43, 1.98, 7.38], [3.43, 1.99, 9.28], [3.43, 3.82, 10.35], [1.84, 1.07, 10.35], [5.02, 1.07, 10.35], [-1.71, 2.98, 11.71], [1.71, 2.98, 11.7], [3.43, 0.0, 11.7], [0.0, 2.13, 13.06], [1.58, 4.88, 13.06], [-1.59, 4.88, 13.06], [-0.0, 3.96, 14.12], [3.43, 1.98, 14.64], [-0.0, 3.96, 16.02], [3.43, 1.98, 16.55], [3.43, 3.81, 17.6], [1.85, 1.07, 17.6], [5.02, 1.07, 17.6], [5.15, 2.97, 18.96], [1.72, 2.97, 18.96], [3.43, 0.0, 18.96], [-0.0, 2.13, 20.33], [1.59, 4.88, 20.33], [-1.59, 4.88, 20.33], [-0.0, 3.96, 21.38], [3.43, 1.98, 21.9], [-0.0, 3.96, 23.29], [3.43, 1.98, 23.81], [3.43, 3.8, 24.91], [1.86, 1.07, 24.91], [5.01, 1.07, 24.91], [5.11, 2.95, 26.28], [1.75, 2.95, 26.27], [3.43, 0.03, 26.27], [-0.0, 2.06, 27.66], [1.64, 4.9, 27.66], [-1.64, 4.91, 27.66], [-0.0, 3.96, 28.45], [-0.01, 3.96, 30.53], [4.57, 3.95, 43.02], [-1.15, 5.93, 42.1], [3.42, 5.93, 41.36], [-1.15, 5.94, 39.76], [3.43, 5.94, 38.9], [4.57, 3.95, 38.07], [3.42, 5.94, 36.45], [4.56, 3.95, 35.64], [-1.15, 5.94, 34.77], [4.5, 3.96, 33.14], [-1.15, 5.92, 32.4], [3.42, 5.94, 31.56], [1.13, 5.93, 43.02], [5.71, 1.97, 42.1], [3.42, 1.97, 41.36], [5.71, 1.97, 39.76], [3.43, 1.97, 38.9], [1.14, 5.93, 38.07], [3.42, 1.97, 36.45], [1.14, 5.94, 35.64], [5.71, 1.98, 34.77], [4.6, 0.05, 33.15], [-1.14, 1.99, 32.39], [3.42, 1.98, 31.58], [1.13, 1.97, 43.02], [2.28, 3.95, 42.1], [-0.01, 3.95, 41.36], [2.28, 3.96, 39.76], [-0.0, 3.95, 38.9], [1.14, 1.97, 38.07], [-0.01, 3.95, 36.45], [1.14, 1.96, 35.64], [2.28, 3.96, 34.76], [1.16, 1.92, 33.15], [2.27, 3.96, 32.39], [-0.01, 3.96, 33.23]], "relaxed_positions_A": [[3.43, 1.98, 7.38], [3.43, 1.99, 9.28], [3.43, 3.82, 10.35], [1.84, 1.07, 10.35], [5.02, 1.07, 10.35], [-1.71, 2.98, 11.71], [1.71, 2.98, 11.7], [3.43, 0.0, 11.7], [0.0, 2.13, 13.06], [1.58, 4.88, 13.06], [-1.59, 4.88, 13.06], [0.0, 3.96, 14.12], [3.43, 1.98, 14.64], [0.0, 3.96, 16.02], [3.43, 1.98, 16.55], [3.43, 3.81, 17.6], [1.85, 1.07, 17.6], [5.02, 1.07, 17.6], [5.15, 2.97, 18.96], [1.72, 2.97, 18.96], [3.43, 0.0, 18.96], [0.0, 2.13, 20.33], [1.59, 4.88, 20.33], [-1.59, 4.88, 20.33], [0.0, 3.96, 21.38], [3.43, 1.98, 21.9], [0.0, 3.96, 23.29], [3.43, 1.98, 23.81], [3.43, 3.81, 24.88], [1.85, 1.06, 24.88], [5.02, 1.06, 24.88], [5.11, 2.95, 26.27], [1.75, 2.95, 26.27], [3.43, 0.04, 26.27], [-0.0, 2.06, 27.67], [1.64, 4.91, 27.67], [-1.65, 4.91, 27.67], [-0.0, 3.96, 28.49], [-0.01, 3.96, 30.57], [4.57, 3.95, 42.98], [-1.15, 5.94, 42.07], [3.42, 5.93, 41.33], [-1.15, 5.94, 39.73], [3.43, 5.94, 38.87], [4.57, 3.96, 38.04], [3.42, 5.94, 36.41], [4.55, 3.96, 35.61], [-1.15, 5.94, 34.77], [4.53, 3.96, 33.13], [-1.16, 5.95, 32.42], [3.42, 5.94, 31.59], [1.14, 5.93, 42.98], [5.71, 1.97, 42.07], [3.42, 1.97, 41.33], [5.71, 1.98, 39.73], [3.43, 1.98, 38.87], [1.14, 5.94, 38.04], [3.42, 1.98, 36.41], [1.15, 5.96, 35.61], [5.71, 1.97, 34.77], [4.59, 0.03, 33.13], [-1.16, 1.96, 32.42], [3.42, 1.98, 31.58], [1.14, 1.97, 42.98], [2.28, 3.95, 42.07], [-0.01, 3.95, 41.33], [2.28, 3.96, 39.73], [-0.0, 3.96, 38.87], [1.14, 1.97, 38.04], [-0.01, 3.96, 36.41], [1.15, 1.96, 35.61], [2.28, 3.96, 34.77], [1.16, 1.94, 33.13], [2.3, 3.96, 32.42], [-0.01, 3.96, 33.39]], "largest_force_eV_per_A": 0.02}, "notes_on_the_results": {"warnings": ["The joined cell has rearranged, moving an atom of H in LaH₂ by 1.9 Å, and another search could end elsewhere."]}, "run_times": ["structure search with the learned potential PET-MAD and D3 (75 atoms): 162 s on 16 vCPUs (AMD EPYC).", "r²SCAN+rVV10 potentials and edges of a bulk crystal in our DFT code (13 atoms): 12 s on 16 vCPUs (Intel Xeon).", "HSE06 band edges of a bulk crystal in our DFT code (13 atoms): 12 s on 16 vCPUs (AMD EPYC).", "r²SCAN+rVV10 relaxation of a slab in our DFT code, 3 runs (36 to 75 atoms): 39 to 162 s each on 16 vCPUs (AMD EPYC, Intel Xeon).", "r²SCAN+rVV10 single point of a slab in our DFT code, 3 runs (36 to 75 atoms): 12 to 103 s each on 16 vCPUs (AMD EPYC, Intel Xeon)."]}